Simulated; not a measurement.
{"series": "Ordered monolayers: R = octyl; bare Cu(111); 3.64 molecules per nm²", "what_changes": "the head", "about": "These values are gathered from the members' own records, and the series may have further members that aren't given here. A pair of members is compared in the methods that have both. The methods disagree on it if two put it in opposite orders, each by more than any stated margin, and it's otherwise too close to tell if one is within that margin. Signs are counted likewise. A percentage is null where the mean size is within the margin. Agreement between methods doesn't show that they're right.", "quantities": [{"quantity": "the energy of the equation, per molecule, in eV", "methods_and_checks": ["Plane-wave PAW DFT in VASP 6.6.1, at 0 K with no vibrations. rev-vdW-DF2 relaxed the structures, and r²SCAN+rVV10, optB88-vdW and BEEF-vdW are single points on those. These calculations missed our marks against measured monolayers, as their changes of work function are off by 69 to 87%, mostly too negative, and their energies are unchecked. A second, harder search of 55 random layers found a packing over 0.1 eV lower for 3 of them, by up to 0.3 eV (16%). It moved their changes of work function, which depend strongly on the packing, by about 0.14 eV (12%) on average, and by up to 1.6 eV."], "members": [{"member": "R–COOH → RCOO* + ½ H₂", "rev-vdW-DF2": -1.2, "r²SCAN+rVV10": -1.41, "optB88-vdW": -1.56, "BEEF-vdW": -0.93}, {"member": "R–C≡CH → RCC* + ½ H₂", "rev-vdW-DF2": -1.31, "r²SCAN+rVV10": -1.6, "optB88-vdW": -1.52, "BEEF-vdW": -0.75}, {"member": "R–NH₂ → RNH₂*", "rev-vdW-DF2": -1.22, "r²SCAN+rVV10": -1.4, "optB88-vdW": -1.5, "BEEF-vdW": -0.69}, {"member": "R–OH → RO* + ½ H₂", "rev-vdW-DF2": -0.85, "r²SCAN+rVV10": -1.05, "optB88-vdW": -1.14, "BEEF-vdW": -0.51}, {"member": "R–PO(OH)₂ → RPO₃* + H₂", "rev-vdW-DF2": -0.85, "r²SCAN+rVV10": -1.19, "optB88-vdW": -1.24, "BEEF-vdW": -0.36}, {"member": "R–PO(OH)₂ → RPO₃H* + ½ H₂", "rev-vdW-DF2": -1.89, "r²SCAN+rVV10": -2.23, "optB88-vdW": -2.27, "BEEF-vdW": -1.26}, {"member": "R–SH → RS* + ½ H₂", "rev-vdW-DF2": -1.74, "r²SCAN+rVV10": -2.0, "optB88-vdW": -1.98, "BEEF-vdW": -1.15}], "agreement": {"margin": 0.1, "all methods": {"on_each_member's_sign": {"agree": 7, "disagree": 0}, "on_each_pair's_order": {"agree": 17, "disagree": 2, "too_close_to_tell": 2}}, "r²SCAN+rVV10 against rev-vdW-DF2": {"on_each_member's_sign": {"agree": 7, "disagree": 0}, "on_each_pair's_order": {"agree": 18, "disagree": 0, "too_close_to_tell": 3}, "mean_difference": -0.26, "mean_absolute_difference_as_percent_of_the_mean_size": 20.1, "mean_absolute_difference_in_changes_between_members_as_percent_of_their_mean_size": 16.8}, "optB88-vdW against rev-vdW-DF2": {"on_each_member's_sign": {"agree": 7, "disagree": 0}, "on_each_pair's_order": {"agree": 17, "disagree": 0, "too_close_to_tell": 4}, "mean_difference": -0.307, "mean_absolute_difference_as_percent_of_the_mean_size": 23.7, "mean_absolute_difference_in_changes_between_members_as_percent_of_their_mean_size": 18.0}, "BEEF-vdW against rev-vdW-DF2": {"on_each_member's_sign": {"agree": 7, "disagree": 0}, "on_each_pair's_order": {"agree": 17, "disagree": 1, "too_close_to_tell": 3}, "mean_difference": 0.487, "mean_absolute_difference_as_percent_of_the_mean_size": 37.6, "mean_absolute_difference_in_changes_between_members_as_percent_of_their_mean_size": 32.9}}}, {"quantity": "the change of work function, in eV", "methods_and_checks": ["Plane-wave PAW DFT in VASP 6.6.1, at 0 K with no vibrations. rev-vdW-DF2 relaxed the structures, and r²SCAN+rVV10, optB88-vdW and BEEF-vdW are single points on those. These calculations missed our marks against measured monolayers, as their changes of work function are off by 69 to 87%, mostly too negative, and their energies are unchecked. A second, harder search of 55 random layers found a packing over 0.1 eV lower for 3 of them, by up to 0.3 eV (16%). It moved their changes of work function, which depend strongly on the packing, by about 0.14 eV (12%) on average, and by up to 1.6 eV."], "members": [{"member": "R–COOH → RCOO* + ½ H₂", "rev-vdW-DF2": -0.96, "r²SCAN+rVV10": -1.02, "optB88-vdW": -0.9, "BEEF-vdW": -0.81}, {"member": "R–C≡CH → RCC* + ½ H₂", "rev-vdW-DF2": -1.75, "r²SCAN+rVV10": -1.83, "optB88-vdW": -1.68, "BEEF-vdW": -1.63}, {"member": "R–NH₂ → RNH₂*", "rev-vdW-DF2": -2.41, "r²SCAN+rVV10": -2.49, "optB88-vdW": -2.4, "BEEF-vdW": -2.36}, {"member": "R–OH → RO* + ½ H₂", "rev-vdW-DF2": -1.51, "r²SCAN+rVV10": -1.55, "optB88-vdW": -1.44, "BEEF-vdW": -1.38}, {"member": "R–PO(OH)₂ → RPO₃* + H₂", "rev-vdW-DF2": -0.75, "r²SCAN+rVV10": -0.75, "optB88-vdW": -0.68, "BEEF-vdW": -0.55}, {"member": "R–PO(OH)₂ → RPO₃H* + ½ H₂", "rev-vdW-DF2": -0.96, "r²SCAN+rVV10": -1.02, "optB88-vdW": -0.94, "BEEF-vdW": -0.83}, {"member": "R–SH → RS* + ½ H₂", "rev-vdW-DF2": -1.03, "r²SCAN+rVV10": -1.05, "optB88-vdW": -1.05, "BEEF-vdW": -0.88}], "agreement": {"margin": 0.3, "all methods": {"on_each_member's_sign": {"agree": 7, "disagree": 0}, "on_each_pair's_order": {"agree": 14, "disagree": 0, "too_close_to_tell": 7}}, "r²SCAN+rVV10 against rev-vdW-DF2": {"on_each_member's_sign": {"agree": 7, "disagree": 0}, "on_each_pair's_order": {"agree": 14, "disagree": 0, "too_close_to_tell": 7}, "mean_difference": -0.0486, "mean_absolute_difference_as_percent_of_the_mean_size": 3.6, "mean_absolute_difference_in_changes_between_members_as_percent_of_their_mean_size": 5.3}, "optB88-vdW against rev-vdW-DF2": {"on_each_member's_sign": {"agree": 7, "disagree": 0}, "on_each_pair's_order": {"agree": 14, "disagree": 0, "too_close_to_tell": 7}, "mean_difference": 0.04, "mean_absolute_difference_as_percent_of_the_mean_size": 3.4, "mean_absolute_difference_in_changes_between_members_as_percent_of_their_mean_size": 6.2}, "BEEF-vdW against rev-vdW-DF2": {"on_each_member's_sign": {"agree": 7, "disagree": 0}, "on_each_pair's_order": {"agree": 14, "disagree": 0, "too_close_to_tell": 7}, "mean_difference": 0.133, "mean_absolute_difference_as_percent_of_the_mean_size": 9.9, "mean_absolute_difference_in_changes_between_members_as_percent_of_their_mean_size": 7.5}}}]}